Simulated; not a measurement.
{"series": "Local modes of C_Si–v_Si(-4) across hosts", "what_changes": "the host", "about": "These values are gathered from the members' own records, and the series may have further members that aren't given here. A pair of members is compared in the methods that have both. The methods disagree on it if two put it in opposite orders, each by more than any stated margin, and it's otherwise too close to tell if one is within that margin. Signs are counted likewise. A percentage is null where the mean size is within the margin. Agreement between methods doesn't show that they're right.", "quantities": [{"quantity": "the harmonic wavenumber of the highest local vibrational mode of the defect's light atoms and their neighbours, in cm⁻¹", "methods_and_checks": ["Plane-wave PAW DFT in VASP, by finite displacements, in cells of 64 to 224 sites. Each method relaxes the defect itself, on one fixed lattice. A mode counts as local only outside the host's phonon bands, so a defect with none may still vibrate faster than one whose mode lies in a gap between them. Another method's value is for the mode that is highest in r²SCAN, though it may not be that method's own highest. It's r²SCAN's value times their ratio, which may be from a smaller cell or fewer k-points. A small v is a vacancy. For modes of heavier atoms, r²SCAN passed a check against 45 measured lines in semiconductors, with none in an oxide. It found no mode for one. Its harmonic values of the rest were 2.0% off on average and 9% at worst, and its changes between defects in one host were 8% off, with the right sign in 269 of the 270 that were over 3%. HSE06 was about 2% off, and PBEsol and RPBE 3 to 4% too low."], "members": [{"member": "α-quartz SiO₂", "note": "In r²SCAN it lies 45% above the host's phonon bands. The light atom with the largest share is C (65%), which is nearest to O at 1.20 Å and O at 1.33 Å. Its form may be metastable in r²SCAN.", "r²SCAN": 1774.0, "PBEsol": 1747.0, "RPBE": 1735.0}, {"member": "β-Si₃N₄", "note": "In r²SCAN it lies 51% above the host's phonon bands. The light atom with the largest share is C (47%), which is nearest to N at 1.25 Å and N at 1.49 Å. Its form may be metastable in r²SCAN.", "r²SCAN": 1688.0, "HSE06": 1717.0, "PBEsol": 1677.0, "RPBE": 1677.0}], "agreement": {"margin": 10.0, "all methods": {"on_each_member's_sign": {"agree": 2, "disagree": 0}, "on_each_pair's_order": {"agree": 1, "disagree": 0}}, "PBEsol against r²SCAN": {"on_each_member's_sign": {"agree": 2, "disagree": 0}, "on_each_pair's_order": {"agree": 1, "disagree": 0}, "mean_difference": -19.0, "mean_absolute_difference_as_percent_of_the_mean_size": 1.1, "mean_absolute_difference_in_changes_between_members_as_percent_of_their_mean_size": 18.6}, "RPBE against r²SCAN": {"on_each_member's_sign": {"agree": 2, "disagree": 0}, "on_each_pair's_order": {"agree": 1, "disagree": 0}, "mean_difference": -25.0, "mean_absolute_difference_as_percent_of_the_mean_size": 1.4, "mean_absolute_difference_in_changes_between_members_as_percent_of_their_mean_size": 32.6}}}]}